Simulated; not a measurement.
{"formula": "Ba2BeH6", "space_group": "P-3m1", "property": "band gap", "method": {"name": "HSE06, without phonons or spin–orbit coupling, but for the values that name the coupling", "program": "dft", "known_error": "In our tests on 150 semiconductors to which it gave 1 to 4 eV, HSE06 missed the measured gap by 0.3 eV on average, and was up to about 1 eV too narrow in ionic ones."}, "notes": ["HSE06's band edges were sought on its k-mesh, at points where the ground state's bands lie at or near their edges, and where its own levels pointed to a narrower gap. So a place that symmetry doesn't fix is usually taken from those bands, and is only rough.", "Coordinates of k are in the reciprocal axes of the conventional cell."], "values": {"band_gap_eV": 3.01, "gap_type": "indirect", "valence_top_at": "near k = (0.35, 0, 0.07)", "conduction_bottom_at": "K", "least_direct_gap_eV": 3.51, "least_direct_gap_at": "Γ", "band_gap_with_spin_orbit_eV": 3.01}, "structure": {"cell": {"a": 5.32, "c": 4.537}, "sites": [["Ba", "2d", "1/3", "2/3", 0.2604], ["Be", "1a", 0, 0, 0], ["H", "6i", 0.1525, 0.8475, 0.7988]], "relaxed_in": "r²SCAN", "starting_structure": "a guess, made by putting other elements into another crystal's structure, and relaxing or resizing it with learned potentials"}, "ground_state": {"method": "r²SCAN", "program": "dft", "energy_above_hull_meV_per_atom": 97, "band_gap_eV": 2.56, "magnetic_order": "none"}, "notes_on_the_results": {"notes": ["Spin–orbit coupling doesn't change the gap in r²SCAN on this structure, and so is taken not to change HSE06's."]}, "run_times": {"this_property": ["HSE06 single point with band energies (9 atoms, 5×5×5 k-mesh, bands at 4 k-points): 42 s on 16 vCPUs (Intel Xeon).", "r²SCAN+SOC single point with band energies (9 atoms, 5×5×5 k-mesh, with a search for the band edges over many further k-points): 6 s on 16 vCPUs (Intel Xeon).", "Together these used 13 vCPU-minutes.", "Of these, the runs added for a study of the band edges with spin–orbit coupling (methods run: r²SCAN+SOC) used 96 vCPU-seconds.", "A calculation may also rest on runs that weren't added for it."]}}